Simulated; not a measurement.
{"material": "I4/mmm MoSi₂(001) on P-4m2 InGaSb₂(001) [zincblende (100)]", "family": "metals on semiconductors and insulators", "design": {"substrate": "InGaSb2", "film": "MoSi2", "fit": 1}, "method": "One abrupt interface between two stoichiometric slabs in vacuum, at 0 K, with the film strained to the substrate. Indices are on the axes of each space group's standard setting. Each crystal was relaxed beforehand in r²SCAN+rVV10 in VASP. The learned potential PET-MAD ranked its faces and endings, and with D3 chose the arrangement, and but for magnetic metals and some other magnets set the film's thinning and inner displacements and each slab's far face, which DFT holds as they are. r²SCAN+rVV10 in our DFT code (PAW, 480 eV, dipole correction) relaxed up to 6 Å on each side of the interface, and the same atoms of each slab alone, for up to three pairs of endings. The values are those of the pair with the highest work of separation less the cost of its two cuts, which is the potential's less what the bare slabs gain in DFT. Band edges are those of the unstrained bulk crystals in HSE06, plus any spin–orbit shift from r²SCAN in VASP, lined up by the atoms' potentials in each slab's middle, and followed to the interface along any field there.", "check_against_measurements": {"summary": "The barriers were compared with published measurements on 249 pairs, whatever face was measured and with a pair's two barriers related by its measured gap, and were 0.45 eV off for electrons and 0.53 for holes (root mean square), with the largest misses on wide gaps. Their differences between two substrates under one metal beat predicting none, though for electrons only narrowly without the gaps of over 5 eV, but those between two metals on one substrate didn't: they were 0.44 eV off against 0.38, though 70% of those measured at 0.2 eV or more had the right sign. The works were compared with those of 62 pairs, mostly from liquid drops on ceramics or glass and then raised by 28% (the median by which the solid metals' calculated surface energies exceed their liquids' measured surface tensions), and were 0.76 J/m² too high on average, most of all on nitrides, SiC and diamond, and their differences were worse than predicting none (1.04 against 0.54 J/m²). The dipole is unchecked. Where two metals' barriers were calculated to differ by 0.65 eV or more, the measured difference was typically a third of that, so a ranking of metals is the calculation's, and may not hold in real contacts. The 25 electron barriers that were calculated at 0.6 eV or less, with 1.5 eV or more for holes, were 0.5 eV too low on average. About a fifth of the library was added after this comparison: most of its magnets, ordered alloys and semimetals, every crystal of over 24 atoms, and those with Pr, Nd or a noble gas. Eleven electron barriers with those metals, seven of them Cr's, were then 0.77 eV off, or 0.43 without Cr on BN, which was 2.2 eV too low. Three more were stopped unfinished.", "properties": {"electron barrier": {"bar": "missed, with an error in a change of substrate of 0.63 eV, against a bar of 0.40 and 1.31 for predicting no change", "least_change_taken_as_resolved": "0.65 eV"}, "hole barrier": {"bar": "missed, with an error in a change of substrate of 0.80 eV, against a bar of 0.40 and 1.71 for predicting no change", "least_change_taken_as_resolved": "0.8 eV"}}, "failed": {"a barrier's change between two metals on one substrate": "an error of 0.44 eV, against a bar of 0.40 and 0.38 for predicting no change", "work of separation": "an error in a change of 1.04 J/m², against a bar of 0.45 and 0.54 for predicting no change"}}, "warnings": ["Under this face, InGaSb₂'s ordered cell has planes with unlike shares of In and Ga, where a random alloy's are alike. So its bare levels and the values belong to this ordering and ending, and needn't be the alloy's.", "InGaSb₂ is a small ordered cell, which stands for a crystal whose mixed atoms are usually disordered. Its gap and band edges may differ from a random one's by a few tenths of an eV.", "Nothing tests how far the two crystals would react in time, or whether this interface could be grown. Other faces, endings or oxygen contents can give very different values."], "caution": "Some of these results are doubtful; see the notes after them.", "substrate": {"formula": "InGaSb2", "space_group": "P-4m2", "lattice_lengths_A": [4.445, 4.445, 6.388], "face": "(001)", "cells_in_the_ending": 2, "outer_planes_before_relaxing": "Ga, Sb₂ at 1.5 Å", "on_the_relaxed_bare_face": "each element's outermost atom lies at a depth of 0.0 Å for Sb, 0.0 Å for Ga and 1.8 Å for In", "hse06_gap_eV": 0.11, "r2scan_rvv10_gap_without_spin_orbit_coupling_eV": 0.06, "spin_orbit_coupling_included": true, "bare_ionisation_energy_eV": 4.37, "bare_electron_affinity_eV": 4.25}, "film": {"formula": "MoSi2", "space_group": "I4/mmm", "lattice_lengths_A": [3.198, 3.198, 7.817], "face": "(001)", "cells_in_the_ending": 1, "outer_planes_before_relaxing": "Si, Mo at 1.3 Å, Si at 2.6 Å", "on_the_relaxed_bare_face": "each element's outermost atom lies at a depth of 0.0 Å for Si and 1.3 Å for Mo", "note": "The lattice lengths are the unstrained crystal's, and the bare levels the strained film's.", "bare_work_function_eV": 4.65}, "fit": "4 cells of MoSi₂(001) on 2 of InGaSb₂(001), with [010] along [110], in 39.5 Å² and 68 atoms; the film is strained by −1.7% and −1.7% in the plane and +0.9% along its normal", "values": {"electron_barrier_eV": 0.21, "hole_barrier_eV": -0.1, "work_of_separation_J_per_m2": 1.42, "shortest_distance_across_A": 2.58, "interface_dipole_eV": 0.18}, "standard_errors": {"work_of_separation_J_per_m2": 0.01, "electron_barrier_eV": 0.2, "hole_barrier_eV": 0.2, "interface_dipole_eV": 0.24, "shortest_distance_across_A": 0.05}, "definitions": {"electron_barrier_eV": "The substrate's conduction edge less the Fermi level.", "hole_barrier_eV": "The Fermi level less the substrate's valence edge.", "work_of_separation_J_per_m2": "The energy to part the interface into two relaxed slabs, with the film still strained.", "shortest_distance_across_A": "The shortest distance between an atom of the substrate and one of the film.", "interface_dipole_eV": "How far joining raises the film's levels against the substrate's, from where a common vacuum level puts them.", "standard_errors": "Rough allowances for tied endings, a field in a slab, charge in r²SCAN's bands or a semimetal's gap on the k-mesh. They aren't statistical, and leave out the method's own error."}, "search": ["the learned potential PET-MAD, with D3's dispersion, relaxed 32 placings of 2 pairs of endings, and has a work of separation of 1.34 J/m² for this one", "InGaSb₂(001) is made neutral by a partly filled outer plane, and ends, before relaxing and in 2 cells of its face, in Ga, Sb₂ at 1.5 Å", "MoSi₂ ends, before relaxing and in one cell of its face, in Si, Mo at 1.3 Å, Si at 2.6 Å", "InGaSb₂'s indices are on its ordered cell's axes, and its (001) is the (100) face of its parent zincblende"], "other_endings": ["in the same DFT with InGaSb₂ ending in In, Sb₂ at 1.7 Å, which ranks 0.02 J/m² behind: electron barrier 0.20 eV, hole barrier −0.08 eV, dipole +0.45 eV and work of separation 1.45 J/m², with a bare ionisation energy of 4.11 eV for InGaSb₂ and Si–Sb nearest across (its joined cell's furthest atom, of In, moved 0.97 Å; less sure, for charge in r²SCAN's own bands, a negative barrier and a rearranged bare slab)", "another pair of endings ties with the first, in this ranking or in the potential's alone, so its values could have come first"], "bonding": "shortest distance across 2.58 Å (Si–Ga, the film's atom first); contacts within 1.17 times their covalent radii and 0.7 Å of both atoms' shortest: Si–Ga 5.1 per nm² at 2.58–2.71 Å, Si–Sb 5.1 per nm² at 2.62–2.64 Å, Mo–Ga 2.5 per nm² at 2.92 Å", "structure": {"cell_A": [[4.445, 4.445, 0.0], [-4.445, 4.445, 0.0], [0.0, 0.0, 50.4]], "symbols": "Ga Sb Sb In In Sb Sb Ga Ga Sb Sb In In Sb Sb Ga Ga Sb Sb In In Sb Sb Ga Ga Sb Sb In In Sb Sb Ga Si Mo Si Si Mo Si Si Mo Si Si Mo Si Si Mo Si Si Mo Si Si Mo Si Si Mo Si Si Mo Si Si Mo Si Si Mo Si Si Mo Si", "substrate_atoms": 32, "positions_from_the_learned_potential_A": [[2.22, 2.22, 7.45], [2.22, 4.73, 7.46], [-2.22, 4.17, 7.46], [0.0, 0.0, 9.24], [-0.0, 4.45, 9.25], [-0.0, 6.67, 10.98], [0.01, 2.23, 10.98], [2.22, 2.22, 12.45], [-2.22, 2.22, 12.45], [2.22, 4.44, 13.93], [-2.22, 4.44, 13.93], [0.0, 0.0, 15.64], [0.0, 4.44, 15.64], [0.0, 6.67, 17.35], [0.0, 2.22, 17.35], [2.22, 2.22, 18.83], [-2.22, 2.22, 18.83], [2.22, 4.44, 20.32], [-2.22, 4.44, 20.32], [0.0, 0.0, 22.03], [0.0, 4.44, 22.03], [0.0, 6.67, 23.74], [0.0, 2.22, 23.74], [2.22, 2.22, 25.22], [-2.22, 2.22, 25.22], [2.27, 4.45, 26.69], [-2.15, 4.43, 26.72], [-4.39, 4.43, 28.4], [0.1, 4.49, 28.43], [-0.46, 6.68, 30.07], [0.01, 2.22, 30.05], [-2.41, 2.62, 31.01], [2.14, 4.39, 42.95], [-0.09, 4.39, 41.67], [2.14, 4.39, 40.42], [4.35, 4.39, 39.11], [2.13, 4.39, 37.82], [-0.09, 4.39, 36.52], [2.13, 4.4, 35.21], [-0.09, 4.39, 33.94], [2.13, 4.4, 32.64], [-0.09, 2.17, 42.95], [2.13, 6.62, 41.67], [-0.09, 2.17, 40.42], [2.13, 2.17, 39.11], [-0.09, 2.17, 37.82], [2.13, 6.62, 36.53], [-0.1, 2.17, 35.23], [2.13, 6.62, 33.92], [-0.03, 2.16, 32.66], [-0.09, 6.62, 42.95], [2.13, 2.17, 41.67], [-0.09, 6.62, 40.42], [2.13, 6.61, 39.11], [-0.09, 6.62, 37.82], [2.13, 2.17, 36.53], [-0.08, 6.62, 35.24], [2.13, 2.17, 33.99], [-0.13, 6.61, 32.69], [-2.31, 4.39, 42.95], [4.36, 4.39, 41.67], [-2.31, 4.39, 40.42], [-0.09, 4.39, 39.11], [-2.31, 4.39, 37.82], [4.35, 4.39, 36.52], [-2.31, 4.39, 35.2], [4.35, 4.39, 33.95], [-2.31, 4.44, 32.6]], "relaxed_positions_A": [[2.22, 2.22, 7.45], [2.22, 4.73, 7.46], [-2.22, 4.17, 7.46], [0.0, 0.0, 9.24], [0.0, 4.45, 9.25], [-0.0, 6.67, 10.98], [0.01, 2.23, 10.98], [2.22, 2.22, 12.45], [-2.22, 2.22, 12.45], [2.22, 4.44, 13.93], [-2.22, 4.44, 13.93], [0.0, 0.0, 15.64], [0.0, 4.44, 15.64], [0.0, 6.67, 17.35], [0.0, 2.22, 17.35], [2.22, 2.22, 18.83], [-2.22, 2.22, 18.83], [2.22, 4.44, 20.32], [-2.22, 4.44, 20.32], [0.0, 0.0, 22.03], [0.0, 4.44, 22.03], [0.0, 6.67, 23.74], [0.0, 2.22, 23.74], [2.22, 2.22, 25.22], [-2.22, 2.22, 25.22], [2.29, 4.46, 26.7], [-2.15, 4.43, 26.7], [-4.36, 4.38, 28.41], [0.09, 4.49, 28.43], [-0.53, 6.66, 30.08], [0.1, 2.2, 30.04], [-2.39, 2.29, 31.01], [2.14, 4.42, 42.99], [-0.09, 4.42, 41.72], [2.14, 4.42, 40.47], [4.35, 4.42, 39.15], [2.13, 4.42, 37.86], [-0.09, 4.42, 36.53], [2.13, 4.42, 35.19], [-0.09, 4.42, 33.94], [2.12, 4.49, 32.52], [-0.09, 2.2, 42.99], [2.13, 6.65, 41.72], [-0.09, 2.2, 40.47], [2.13, 2.2, 39.15], [-0.09, 2.2, 37.86], [2.13, 6.64, 36.54], [-0.1, 2.2, 35.24], [2.13, 6.65, 33.93], [-0.06, 2.2, 32.66], [-0.09, 6.65, 42.99], [2.13, 2.2, 41.72], [-0.09, 6.65, 40.47], [2.13, 6.64, 39.15], [-0.09, 6.65, 37.86], [2.13, 2.2, 36.53], [-0.08, 6.64, 35.24], [2.13, 2.2, 34.0], [-0.1, 6.64, 32.68], [-2.31, 4.42, 42.99], [4.36, 4.42, 41.72], [-2.31, 4.42, 40.47], [-0.09, 4.42, 39.15], [-2.31, 4.42, 37.86], [4.35, 4.42, 36.53], [-2.32, 4.42, 35.19], [4.35, 4.42, 33.94], [-2.32, 4.38, 32.52]], "largest_force_eV_per_A": 0.073}, "notes_on_the_results": {"known_limit": "Against measurements of liquid metals on crystals with a gap, this method's works of separation did worse than predicting no change. They are those of ideal, clean faces, and can be many times the measured ones, above all on diamond, SiC and nitrides. ", "warnings": ["InGaSb₂'s bare levels, and so the dipole, are those of its partly filled plane, and may be far from a real surface's. So may the line-up, where the crystals hardly bond.", "r²SCAN inverts InGaSb₂'s bands, at least with spin–orbit coupling, so its shifts are those of its p and s levels at Γ, which were told apart once beforehand. Its edges are less sure for that.", "The Fermi level has reached r²SCAN's own valence band, whose carriers hold it back, so the barriers are less sure. The edges are read just behind the relaxed atoms.", "A negative barrier's size isn't reliable, since the edges were corrected after the charge had settled, and the k-mesh misses the band's extremum. It means that there is little or no barrier, and that the other is about the gap.", "Alone, the slab of InGaSb₂ has rearranged, moving an atom of Ga by 1.4 Å. Its bare levels are that slab's, and the work is measured against it."]}, "run_times": ["structure search with the learned potential PET-MAD and D3 (68 atoms): 143 s on 16 vCPUs (AMD EPYC).", "r²SCAN+rVV10 potentials and edges of a bulk crystal in our DFT code (4 atoms): 4 s on 16 vCPUs (AMD EPYC).", "HSE06 band edges of a bulk crystal in our DFT code (4 atoms): 6 s on 16 vCPUs (AMD EPYC).", "r²SCAN+rVV10 relaxation of a slab in our DFT code, 5 runs (32 to 68 atoms): 84 to 773 s each on 16 vCPUs (Intel Xeon).", "r²SCAN+rVV10 single point of a slab in our DFT code, 5 runs (32 to 68 atoms): 52 to 236 s each on 16 vCPUs (Intel Xeon)."]}